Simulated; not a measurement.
{"formula": "KCmSe2", "space_group": "R-3m", "property": "magnetic ground state among collinear orders", "method": {"name": "r²SCAN+rVV10", "program": "dft", "known_error": "On compounds of Ce, Yb and the actinides in our tests, it told rightly whether a magnet has a net moment or is an antiferromagnet in 29 of 41, and gave moments to 30 of 43 that have no magnetic order."}, "notes": ["The moments are spins alone, and a site's is that within a sphere whose radius is about 0.4 of its atom's shortest bond.", "The values with spin–orbit coupling rest on a further run, with no atom moved and the spins started along c. All the others leave it out.", "Nearly all the compounds of Cm from which the hull is built are copies of like elements' compounds, so a missing competing phase is likelier than usual.", "The gap in r²SCAN+rVV10 is typically 20 to 30% too narrow, by our tests.", "With spin–orbit coupling a gap in r²SCAN+rVV10 is usually too narrow, so it needn't be nearer the real one than the gap without.", "The nearest spins form triangles, whose three spins can't all be opposed. So a non-collinear order, which this search leaves out, may be lower."], "caution": "Some of these results are doubtful; see the notes after them.", "values": {"magnetic_order": "antiferromagnetic", "kind_of_order_is_decided_in_this_method": true, "net_moment_μB_per_formula_unit": 0.0, "site_moments_μB": {"Cm": [6.76, -6.76]}, "with_spin_orbit": {"sizes_of_spin_moments_μB": {"Cm": 6.6}}, "without_it_on_the_same_k_points": {"sizes_of_spin_moments_μB": {"Cm": 6.76}}, "list_of_orders": [{"order": "the ground state's order (spins opposed in 2/3 of the Cm–Cm pairs at 4.26 Å, 1/3 at 7.38 Å and 1/3 at 7.95 Å)", "energy_meV_per_magnetic_atom": -7.4}, {"order": "spins opposed in 2/3 of the Cm–Cm pairs at 4.26 Å, 2/3 at 7.38 Å and 1/3 at 7.95 Å", "energy_meV_per_magnetic_atom": -7.3}, {"order": "spins opposed in 2/3 of the Cm–Cm pairs at 4.26 Å, 2/3 at 7.38 Å and 2/3 at 7.95 Å", "energy_meV_per_magnetic_atom": -7.3}, {"order": "spins opposed in none of the Cm–Cm pairs at 4.26 Å, none at 7.38 Å and all at 7.95 Å", "energy_meV_per_magnetic_atom": -0.2}, {"order": "parallel spins", "energy_meV_per_magnetic_atom": 0}]}, "structure": {"cell": {"a": 4.26, "c": 22.684}, "sites": [["K", "3a", 0, 0, 0], ["Cm", "3b", 0, 0, 0.5], ["Se", "6c", 0, 0, 0.2372]], "relaxed_in": "r²SCAN+rVV10", "starting_structure": "a guess, made by putting other elements into another crystal's structure, with its cell estimated from like compounds, by learned potentials and a fit to DFT's volumes"}, "ground_state": {"method": "r²SCAN+rVV10", "program": "dft", "energy_above_hull_meV_per_atom": 0}, "notes_on_the_results": {"notes": ["By their coarse meshes of k-points, the list's energies can be several meV off.", "Spins are opposed in 2/3 of the Cm–Cm pairs at 4.26 Å. The spins form (110) layers 2.1 Å apart, two up and two down.", "This is the lowest state found from five collinear starts. The list's distances and energies, per Cm, are from rougher runs with fewer k-points, on the structure relaxed from parallel spins. With the full k-points, and relaxed only where that promised a gain, this state lies 7.2 meV per Cm below parallel spins. Relaxing this order promised next to no gain, so its structure is the one to which the parallel start relaxed."]}}